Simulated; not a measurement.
{"formula": "Mg3Rh3Si8", "space_group": "F-43m", "property": "plasma frequency and Fermi velocity", "method": {"name": "r²SCAN", "program": "The DFT code and BoltzTraP2 26.3.1", "known_error": "In our tests on 28 metals, its plasma frequencies missed the measured ones by 13% in the median and were mostly too high, most of all in the magnets Fe and FeSn, at 1.7 and 2.6 times the measured."}, "notes": ["BoltzTraP2 interpolated the bands from 286 irreducible k-points. The sums over the Fermi surface are at 300 K, without spin–orbit coupling. The plasma frequency is Drude's, unscreened. All electrons are taken to have one mean free path λ, which isn't calculated. Correlations that make electrons heavier are left out."], "values": {"plasma_frequency_eV": 2.38, "rms_fermi_velocity_1e5_m_per_s": 2.96, "resistivity_times_mean_free_path_1e-16_ohm_m2": 27.1}, "structure": {"cell": {"a": 12.17}, "sites": [["Mg", "4a", 0, 0, 0], ["Mg", "4c", 0.25, 0.25, 0.25], ["Mg", "16e", 0.6497, 0.6497, 0.6497], ["Rh", "24f", 0.2551, 0, 0], ["Si", "16e", 0.4269, 0.4269, 0.4269], ["Si", "48h", 0.1799, 0.1799, 0.0304]], "relaxed_in": "r²SCAN", "starting_structure": "a guess, made by putting other elements into another crystal's structure, and relaxing or resizing it with learned potentials"}, "ground_state": {"method": "r²SCAN", "program": "dft", "energy_above_hull_meV_per_atom": 39, "magnetic_order": "none"}, "notes_on_the_results": {"notes": ["On their own k-mesh, these sums have 0.40 states per eV and atom at the Fermi level.", "The remaining notes are on the crystal's structure and ground state.", "The ground state's Fermi level lies about 0.4 eV below a gap of about 0.3 eV, with 2 holes between them for every 28 atoms."]}, "run_times": {"this_property": ["r²SCAN single point with band energies, 9 runs (28 atoms, 5×5×5 k-mesh): from 10 s (bands at 16 k-points) to 87 s (bands at 320 k-points) on 16 vCPUs (AMD EPYC), summing to 7.3 min.", "BoltzTraP2, band interpolation and Boltzmann transport, 5 runs (28 atoms, 7 bands): from 3 s (16 irreducible k-points) to 5 s (286 irreducible k-points) on 4 vCPUs (AMD EPYC), summing to 17 s.", "Together these used 2.0 vCPU-hours."]}}